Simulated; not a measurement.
{"property": "nucleation of a metal on a surface: a small cluster, flat against heaped", "metal": "Cu", "atoms": 4, "substrate": "Ru(0001), with a quarter layer of O in hcp hollows (2×2)", "series": ["Cu clusters on Ru(0001), with a quarter layer of O in hcp hollows (2×2), by the number of atoms", "Clusters of 4 atoms on Ru(0001), with a quarter layer of O in hcp hollows (2×2), by the metal", "Clusters of 4 Cu atoms, by the substrate"], "slab": "The slab was cut from the bulk crystal, with 4 atomic layers. The lowest 2 are held at the bulk's places. Its cell has 68 atoms.", "method": "Plane-wave PAW DFT, with a dipole correction, a 3×3 k-mesh and 0.15 eV of Gaussian smearing, from which the energies are extrapolated to none. r²SCAN+rVV10 (cutoff 570 eV) chose the structures. RPBE (510 eV) and PBEsol (510 eV) relaxed those again wherever they give a value, with no wider search. All are on r²SCAN+rVV10's lattice. In the DFT code each final energy had a search for lower electronic states with collinear spins, which doesn't try every magnetic order. There is no spin–orbit, zero-point or thermal term, and no vibrations were calculated. The free atom is in each method's lowest state, which needn't be the real atom's.", "search": "The learned potentials PET-MAD-S v1.6.0 and PET-OMat-S v1.0.0 (with D3) and a third one relaxed 450 random, grown and altered starts, and any that split or came within 4.3 Å of its periodic image was dropped. r²SCAN+rVV10 at 450 eV on a 2×2 k-mesh shifted off Γ began to relax 21 of their low structures, and went on with 5, of which 3 had the full settings. A potential also chose some of the relaxations' steps, but every structure here ends on DFT's own forces (at most 0.06 eV/Å, or 0.08 in the other relaxed methods).", "definitions": "A cluster is heaped if an atom sits on top of others, or stands over 1.2 Å above one and clearly further from the slab, so an upright one counts. Any other is called flat, and can be tilted, puckered or even three-dimensional. Either may be a saddle. One under which a bond of the slab has parted counts apart, as reacted. Reactions, alloying and defects weren't searched for. But for their difference, the energies are of the lower of flat and heaped, and a positive binding is a gain.", "known_errors": "This method missed our own marks against measurements. In r²SCAN+rVV10, dimers' binding on metals had a median error of 47% (0.09 eV; always guessing the measured median gives 34%), too strong in 6 of 14, with the right sign in 10 of 11 changes over 0.1 eV. Lone atoms' binding, nearly all on metals, had a median error of 26% (0.53 eV; always guessing the measured median gives 15%), too strong in 21 of 26, with the right sign in 48 of 62 changes over 0.1 eV. Whether the flat cluster of six is the lower gave the observed wetting in 50 of 59 pairs, and wrongly said 'wets' in 9 and 'does not wet' in 0, while guessing that metals alone are wetted gets 50. No nitride, silica or passivated face was among these. A search of twice the effort from another seed, on 25 random pairs of this sort, ended over 0.1 eV lower for 8 of 129 structures and as much higher for 1 (by at most 1.2 eV, or 11% of that one's binding against free atoms). It found 6 forms that the first hadn't, and missed 3. With a denser mesh (and a metal one layer thicker) or a wider sheet, the binding per atom of 12 clusters of four against free atoms moved by at most 0.09 eV (2%). Heaped less flat moved by at most 0.11 eV (10% of its mean size), but for one case whose new search missed the lowest heap, by 2.0 eV.", "doubts": ["Some of these results are doubtful; see the notes after them."], "energies_eV": {"heaped less flat, for the whole cluster (positive if flat is lower)": {"r²SCAN+rVV10": 0.72, "RPBE": 0.12, "PBEsol": 0.55}, "binding per atom, against lone adatoms": {"r²SCAN+rVV10": 0.4, "RPBE": 0.19, "PBEsol": 0.33}, "binding of the last atom, against a lone adatom": {"r²SCAN+rVV10": 0.45, "RPBE": 0.3, "PBEsol": 0.46}, "energy per atom over the bulk metal": {"r²SCAN+rVV10": 0.58, "RPBE": 0.53, "PBEsol": 0.59}, "binding per atom, against free atoms": {"r²SCAN+rVV10": 3.56, "RPBE": 2.5, "PBEsol": 3.49}, "binding against two clusters, of 2 and 2 atoms": {"r²SCAN+rVV10": 0.85, "RPBE": 0.54, "PBEsol": 0.8}}, "agreement_on_the_sign": {"heaped less flat, for the whole cluster (positive if flat is lower)": "all 3 methods agree", "binding per atom, against lone adatoms": "all 3 methods agree"}, "reacted_over_the_lowest_intact_in_r²SCAN+rVV10_eV": -0.14, "structures_in_r²SCAN+rVV10": {"surface_cell_ang": [[10.79, 0.0], [-5.39, 9.34]], "flat": {"shape": "planar", "raised_atoms": 0, "distances_between_neighbours_ang": [2.35, 2.39, 2.4, 2.51, 2.51], "each_atom's_nearest_in_the_slab_ang": ["O 1.98", "Ru 2.52, Ru 2.52, Ru 2.59", "O 1.98", "O 1.99"], "heights_over_the_clean_slab's_highest_atom_but_H_ang": [0.97, 0.92, 0.97, 0.94], "largest_move_of_a_slab_atom_but_H_ang": 0.14, "bader_charge_e": 0.89, "atoms'_Hirshfeld_moments_muB": [0.0, 0.0, 0.0, 0.0], "moment_of_the_cell_muB": 0.0, "work_function_eV": 4.38, "binding_within_the_cluster_lifted_off_and_frozen_eV": 6.57, "binding_of_that_frozen_cluster_to_the_slab_eV": 7.66, "distance_to_its_periodic_image_ang": 7.4, "atoms_from_its_middle_ang": ["Cu -0.56 -1.03 0.02", "Cu -1.89 1.09 -0.03", "Cu 0.62 1.00 0.02", "Cu 1.84 -1.06 -0.01"], "nearest_slab_atoms_ang": ["O -2.02 -2.04 -0.85", "O 0.76 2.77 -0.85", "O 3.40 -1.96 -0.84", "Ru -2.03 -0.34 -2.10", "Ru -0.72 1.93 -2.10", "Ru 0.69 -0.40 -2.19", "Ru -3.29 1.90 -2.06", "Ru 1.97 -2.79 -2.08", "Ru 3.40 -0.31 -2.08", "Ru -0.58 -2.79 -2.08", "Ru 2.13 1.90 -2.08"]}, "heaped": {"shape": "three-dimensional", "raised_atoms": 1, "distances_between_neighbours_ang": [2.37, 2.37, 2.37, 2.48, 2.48, 2.48], "each_atom's_nearest_in_the_slab_ang": ["Ru 2.57, Ru 2.57, Ru 2.58, O 2.91, O 2.91", "Ru 2.57, Ru 2.57, Ru 2.58, O 2.91, O 2.91", "Ru 4.02", "Ru 2.57, Ru 2.57, Ru 2.58, O 2.90, O 2.91"], "heights_over_the_clean_slab's_highest_atom_but_H_ang": [0.9, 0.9, 2.78, 0.9], "largest_move_of_a_slab_atom_but_H_ang": 0.09, "bader_charge_e": 0.45, "atoms'_Hirshfeld_moments_muB": [0.0, 0.0, 0.0, 0.0], "moment_of_the_cell_muB": 0.0, "work_function_eV": 4.25, "binding_within_the_cluster_lifted_off_and_frozen_eV": 5.98, "binding_of_that_frozen_cluster_to_the_slab_eV": 7.53, "distance_to_its_periodic_image_ang": 8.3, "atoms_from_its_middle_ang": ["Cu -1.24 0.72 -0.47", "Cu 1.24 0.72 -0.47", "Cu 0.00 0.00 1.41", "Cu 0.00 -1.43 -0.47"], "nearest_slab_atoms_ang": ["Ru -2.71 0.08 -2.49", "Ru -1.42 2.31 -2.49", "Ru 1.29 -2.38 -2.49", "Ru 2.71 0.08 -2.49", "Ru 1.42 2.31 -2.49", "Ru -1.29 -2.38 -2.49", "Ru 0.00 0.00 -2.61", "O 2.77 -1.60 -1.34", "O -2.77 -1.60 -1.34", "O 0.00 3.20 -1.34"]}, "reacted": {"shape": "planar", "distances_between_neighbours_ang": [2.52, 2.52, 2.61, 2.61, 2.61], "each_atom's_nearest_in_the_slab_ang": ["O 1.88", "Ru 2.48, Ru 2.57, Ru 2.57", "O 1.88", "O 1.86"], "heights_over_the_clean_slab's_highest_atom_but_H_ang": [0.89, 0.88, 0.89, 0.85], "slab_bonds_parted": {"O–Ru": 3}, "largest_move_of_a_slab_atom_but_H_ang": 2.0, "bader_charge_e": 1.22, "atoms'_Hirshfeld_moments_muB": [0.0, 0.0, 0.0, 0.0], "moment_of_the_cell_muB": 0.0, "work_function_eV": 5.07, "distance_to_its_periodic_image_ang": 7.3, "atoms_from_its_middle_ang": ["Cu -0.68 1.12 0.01", "Cu -1.89 -1.09 0.00", "Cu 0.63 -1.14 0.01", "Cu 1.93 1.12 -0.03"], "nearest_slab_atoms_ang": ["O 0.65 0.38 1.12", "Ru -0.75 -0.43 -2.10", "Ru 3.26 1.89 -2.08", "Ru -2.08 -2.69 -2.00", "Ru -3.37 -0.46 -2.00", "Ru 2.02 -0.45 -2.07", "Ru 0.62 1.98 -2.07", "Ru 0.62 -2.69 -2.07", "Ru -2.03 1.89 -2.07", "O -2.07 -4.35 -0.87", "O -4.80 0.38 -0.87"]}}, "lone_adatom": {"binding_against_the_free_atom_eV": {"r²SCAN+rVV10": 3.16, "RPBE": 2.31, "PBEsol": 3.16}, "in_r²SCAN+rVV10": {"each_atom's_nearest_in_the_slab_ang": ["Ru 2.50, Ru 2.50, Ru 2.51"], "heights_over_the_clean_slab's_highest_atom_but_H_ang": [0.88], "largest_move_of_a_slab_atom_but_H_ang": 0.05, "bader_charge_e": 0.19, "atoms'_Hirshfeld_moments_muB": [0.0], "moment_of_the_cell_muB": 0.0, "work_function_eV": 4.73}}, "free_atom's_unpaired_electrons": {"r²SCAN+rVV10": 1.0, "RPBE": 1.0, "PBEsol": 1.0}, "bulk_metal_cohesive_energy_eV": {"r²SCAN+rVV10": 4.14, "RPBE": 3.04, "PBEsol": 4.08}, "clean_slab_in_r²SCAN+rVV10": {"work_function_eV": 5.3}, "other_runs": "Those of the lone adatom, the clean slab and the other references are in this pair's record of two atoms, and each smaller cluster's in its own.", "notes_on_the_results": {"doubts": ["With 4 Cu a reacted structure lies lower in r²SCAN+rVV10, so the intact ones that the energies use are only metastable.", "The clean slab is magnetic in r²SCAN+rVV10, which may be an artefact, and the energies there include whatever of that magnetism the metal quenches."]}, "run_times": ["relaxations with a learned potential, and not DFT, 5 runs (72 atoms): 1 to 14 s each on one shared H100.", "search for a cluster's structures on the learned potential PET-MAD-S v1.6.0 (72 atoms): 607 s on 8 vCPUs (AMD EPYC).", "search for a cluster's structures on the learned potential PET-OMat-S v1.0.0 (72 atoms): 258 s on 8 vCPUs (AMD EPYC).", "r²SCAN+rVV10 points of a first look at a cluster, in the DFT code, 11 runs (72 atoms): 70 to 189 s each on 8 vCPUs (AMD EPYC, Intel Xeon).", "r²SCAN+rVV10 points of a first look at a cluster (first steps chosen on PET-MAD-S v1.6.0, corrected to them), in the DFT code, 5 runs (72 atoms): 133 to 264 s each on 8 vCPUs (Intel Xeon).", "r²SCAN+rVV10 points of a first look at a cluster (first steps chosen on PET-OMat-S v1.0.0, corrected to them), in the DFT code, 5 runs (72 atoms): 86 to 280 s each on 8 vCPUs (AMD EPYC, Intel Xeon).", "r²SCAN+rVV10 points that relax a cluster, with the search for lower states (first steps chosen on PET-MAD-S v1.6.0, corrected to them), in the DFT code, 2 runs (72 atoms): 1,899 to 3,307 s each on 16 vCPUs (AMD EPYC).", "r²SCAN+rVV10 points that relax a cluster, with the search for lower states (first steps chosen on PET-OMat-S v1.0.0, corrected to them), in the DFT code (72 atoms): 957 s on 16 vCPUs (AMD EPYC).", "RPBE points that relax a cluster, with the search for lower states (first steps chosen on PET-MAD-S v1.6.0, corrected to them), in the DFT code, 2 runs (72 atoms): 312 to 655 s each on 16 vCPUs (AMD EPYC).", "PBEsol points that relax a cluster, with the search for lower states (first steps chosen on PET-MAD-S v1.6.0, corrected to them), in the DFT code, 2 runs (72 atoms): 279 to 416 s each on 16 vCPUs (AMD EPYC).", "r²SCAN+rVV10 single points of a cluster lifted off its slab, with the search for lower states, in the DFT code, 2 runs (4 atoms): 88 to 219 s each on 8 vCPUs (Intel Xeon)."]}